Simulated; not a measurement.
{"property": "nucleation of a metal on a surface: a small cluster, flat against heaped", "metal": "Rh", "atoms": 6, "substrate": "monolayer MoS₂", "series": ["Rh clusters on monolayer MoS₂, by the number of atoms", "Clusters of 6 atoms on monolayer MoS₂, by the metal", "Clusters of 6 Rh atoms, by the substrate"], "slab": "It's one free-standing layer. Its cell has 48 atoms.", "method": "Plane-wave PAW DFT, with a dipole correction, a 2×2 k-mesh and 0.03 eV of Gaussian smearing, from which the energies are extrapolated to none. r²SCAN+rVV10 (cutoff 450 eV) chose the structures. PBEsol (420 eV) and rev-vdW-DF2 (420 eV) relaxed those again wherever they give a value, with no wider search. Each of these has its own lattice constant. HSE06+D3(BJ) (420 eV) gives single points on r²SCAN+rVV10's structures. In the DFT code each final energy had a search for lower electronic states with collinear spins, which doesn't try every magnetic order. There is no spin–orbit, zero-point or thermal term, and no vibrations were calculated. The free atom is in each method's lowest state, which needn't be the real atom's.", "search": "The learned potentials PET-MAD-S v1.6.0 and PET-OMat-S v1.0.0 (with D3) and a third one relaxed 490 random, grown and altered starts, and any that split or came within 4.3 Å of its periodic image was dropped. r²SCAN+rVV10 at 450 eV on a 1×1 k-mesh shifted off Γ began to relax 22 of their low structures, and went on with 5, of which 3 had the full settings. A potential also chose some of the relaxations' steps, but every structure here ends on DFT's own forces (at most 0.06 eV/Å, or 0.08 in the other relaxed methods).", "definitions": "A cluster is heaped if an atom sits on top of others, or stands over 1.2 Å above one and clearly further from the slab, so an upright one counts. Any other is called flat, and can be tilted, puckered or even three-dimensional. Either may be a saddle. One under which a bond of the slab has parted counts apart, as reacted. Reactions, alloying and defects weren't searched for. But for their difference, the energies are of the lower of flat and heaped, and a positive binding is a gain.", "known_errors": "This method missed our own marks against measurements. In r²SCAN+rVV10, dimers' binding on metals had a median error of 47% (0.09 eV; always guessing the measured median gives 34%), too strong in 6 of 14, with the right sign in 10 of 11 changes over 0.1 eV. Lone atoms' binding, nearly all on metals, had a median error of 26% (0.53 eV; always guessing the measured median gives 15%), too strong in 21 of 26, with the right sign in 48 of 62 changes over 0.1 eV. Whether the flat cluster of six is the lower gave the observed wetting in 50 of 59 pairs, and wrongly said 'wets' in 9 and 'does not wet' in 0, while guessing that metals alone are wetted gets 50. No nitride, silica or passivated face was among these. A search of twice the effort from another seed, on 25 random pairs of this sort, ended over 0.1 eV lower for 8 of 129 structures and as much higher for 1 (by at most 1.2 eV, or 11% of that one's binding against free atoms). It found 6 forms that the first hadn't, and missed 3. With a denser mesh (and a metal one layer thicker) or a wider sheet, the binding per atom of 12 clusters of four against free atoms moved by at most 0.09 eV (2%). Heaped less flat moved by at most 0.11 eV (10% of its mean size), but for one case whose new search missed the lowest heap, by 2.0 eV.", "doubts": ["Some of these results are doubtful; see the notes after them."], "note": "Its flat form's atoms differ in height by 0.8 Å, so that form isn't a level layer.", "energies_eV": {"heaped less flat, for the whole cluster (positive if flat is lower)": {"r²SCAN+rVV10": -0.44, "PBEsol": -0.39, "rev-vdW-DF2": -0.41, "HSE06+D3(BJ)": -0.39}, "binding per atom, against lone adatoms": {"r²SCAN+rVV10": 0.84, "PBEsol": 0.86, "rev-vdW-DF2": 0.88, "HSE06+D3(BJ)": 0.67}, "binding of the last atom, against a lone adatom": {"r²SCAN+rVV10": 1.37, "PBEsol": 1.41, "rev-vdW-DF2": 1.58}, "energy per atom over the bulk metal": {"r²SCAN+rVV10": 1.97, "PBEsol": 1.96, "rev-vdW-DF2": 1.96}, "binding per atom, against free atoms": {"r²SCAN+rVV10": 3.82, "PBEsol": 4.71, "rev-vdW-DF2": 4.15, "HSE06+D3(BJ)": 3.39}, "binding against two clusters, of 4 and 2 atoms": {"r²SCAN+rVV10": 1.61, "PBEsol": 1.69, "rev-vdW-DF2": 1.8, "HSE06+D3(BJ)": 1.23}, "binding against two clusters, of 3 and 3 atoms": {"r²SCAN+rVV10": 1.83, "PBEsol": 1.6, "rev-vdW-DF2": 1.98}}, "agreement_on_the_sign": {"heaped less flat, for the whole cluster (positive if flat is lower)": "all 4 methods agree", "binding per atom, against lone adatoms": "all 4 methods agree"}, "structures_in_r²SCAN+rVV10": {"surface_cell_ang": [[12.69, 0.0], [6.34, 10.99]], "flat": {"shape": "three-dimensional", "raised_atoms": 0, "distances_between_neighbours_ang": [2.5, 2.5, 2.5, 2.67, 2.68, 2.68, 2.79, 2.79, 2.79], "each_atom's_nearest_in_the_slab_ang": ["S 2.23", "S 2.23", "S 2.22", "S 2.20, S 2.25, S 2.35", "S 2.20, S 2.25, S 2.35", "S 2.19, S 2.25, S 2.35"], "heights_over_the_clean_slab's_highest_atom_but_H_ang": [2.07, 2.07, 2.07, 1.22, 1.22, 1.22], "largest_move_of_a_slab_atom_but_H_ang": 0.14, "bader_charge_e": 0.67, "atoms'_Hirshfeld_moments_muB": [0.8, 0.8, 0.8, 0.3, 0.3, 0.3], "moment_of_the_cell_muB": 4.0, "highest_filled_and_lowest_empty_level_on_the_mesh_from_the_vacuum_eV": [-4.71, -4.45], "binding_within_the_cluster_lifted_off_and_frozen_eV": 13.27, "binding_of_that_frozen_cluster_to_the_slab_eV": 9.18, "distance_to_its_periodic_image_ang": 8.3, "atoms_from_its_middle_ang": ["Rh 0.76 -1.23 0.42", "Rh -1.44 -0.04 0.42", "Rh 0.68 1.27 0.43", "Rh -1.53 -2.58 -0.42", "Rh 3.00 -0.03 -0.42", "Rh -1.47 2.61 -0.43"], "nearest_slab_atoms_ang": ["S -1.63 0.78 -1.63", "S 1.49 1.02 -1.63", "S 0.13 -1.80 -1.63", "S -3.28 -1.81 -1.61", "S 0.07 3.74 -1.61", "S 3.21 -1.93 -1.61", "S -3.20 3.68 -1.60", "S 4.78 0.94 -1.61", "S -1.58 -4.61 -1.61", "Mo -1.58 2.75 -3.20", "Mo -1.59 -2.75 -3.20", "Mo 3.17 -0.01 -3.20"]}, "heaped": {"shape": "three-dimensional", "raised_atoms": 2, "distances_between_neighbours_ang": [2.36, 2.52, 2.56, 2.69, 2.7, 2.72, 2.72, 2.76, 2.87, 2.87, 3.12, 3.12], "each_atom's_nearest_in_the_slab_ang": ["S 2.21, S 2.32, S 2.40", "S 2.22, S 2.22, S 2.26", "S 3.69", "S 3.55", "S 2.21, S 2.32, S 2.40", "S 2.17, S 2.34, S 2.34"], "heights_over_the_clean_slab's_highest_atom_but_H_ang": [1.31, 1.24, 3.27, 3.36, 1.31, 1.26], "largest_move_of_a_slab_atom_but_H_ang": 0.17, "bader_charge_e": 0.69, "atoms'_Hirshfeld_moments_muB": [0.6, 0.3, 1.6, 1.7, 0.6, 0.5], "moment_of_the_cell_muB": 6.0, "highest_filled_and_lowest_empty_level_on_the_mesh_from_the_vacuum_eV": [-4.56, -4.18], "binding_within_the_cluster_lifted_off_and_frozen_eV": 14.72, "binding_of_that_frozen_cluster_to_the_slab_eV": 8.18, "distance_to_its_periodic_image_ang": 8.5, "atoms_from_its_middle_ang": ["Rh 0.64 -1.23 -0.65", "Rh 2.37 1.37 -0.72", "Rh 1.01 0.58 1.31", "Rh -1.03 -0.60 1.41", "Rh -0.75 1.16 -0.65", "Rh -2.23 -1.29 -0.70"], "nearest_slab_atoms_ang": ["S -0.82 -0.47 -2.13", "S 0.78 2.37 -1.91", "S 2.44 -0.51 -1.91", "S 4.06 2.34 -1.87", "S -2.41 -3.27 -1.94", "S -4.03 -0.45 -1.94", "S -2.44 2.32 -1.91", "S 0.79 -3.27 -1.91", "Mo 2.40 1.39 -3.50", "Mo -2.44 -1.41 -3.57", "Mo 0.82 -1.42 -3.54", "Mo -0.83 1.42 -3.54"]}}, "states_in_HSE06+D3(BJ)": {"flat": {"moment_of_the_cell_muB": 6.0, "highest_filled_and_lowest_empty_level_on_the_mesh_from_the_vacuum_eV": [-4.69, -4.06]}, "heaped": {"moment_of_the_cell_muB": 6.0, "highest_filled_and_lowest_empty_level_on_the_mesh_from_the_vacuum_eV": [-4.7, -3.72]}, "clean slab": {"band_edges_from_the_vacuum_on_a_3x3_mesh_through_Gamma_eV": [-6.38, -4.23]}, "D3's_part_of_heaped_less_flat_which_can_jump_with_coordination_eV": 0.27}, "lone_adatom": {"binding_against_the_free_atom_eV": {"r²SCAN+rVV10": 2.98, "PBEsol": 3.85, "rev-vdW-DF2": 3.28, "HSE06+D3(BJ)": 2.72}, "in_r²SCAN+rVV10": {"each_atom's_nearest_in_the_slab_ang": ["S 2.24, S 2.24, S 2.26"], "heights_over_the_clean_slab's_highest_atom_but_H_ang": [1.21], "largest_move_of_a_slab_atom_but_H_ang": 0.14, "bader_charge_e": 0.28, "atoms'_Hirshfeld_moments_muB": [0.7], "moment_of_the_cell_muB": 1.0, "highest_filled_and_lowest_empty_level_on_the_mesh_from_the_vacuum_eV": [-5.25, -4.92]}}, "free_atom's_unpaired_electrons": {"r²SCAN+rVV10": 3.0, "PBEsol": 3.0, "rev-vdW-DF2": 3.0, "HSE06+D3(BJ)": 3.0}, "bulk_metal_cohesive_energy_eV": {"r²SCAN+rVV10": 5.79, "PBEsol": 6.68, "rev-vdW-DF2": 6.11}, "clean_slab_in_r²SCAN+rVV10": {"band_edges_from_the_vacuum_on_a_3x3_mesh_through_Gamma_eV": [-6.16, -4.39]}, "other_runs": "Those of the lone adatom, the clean slab and the other references are in this pair's record of two atoms, and each smaller cluster's in its own.", "notes_on_the_results": {"doubts": ["With 3 Rh a reacted structure lies lower in r²SCAN+rVV10, so the intact ones that the energies use are only metastable.", "The program questioned the state or energy of the flat cluster in r²SCAN+rVV10 (unconfirmed_state)."]}, "run_times": ["relaxations with a learned potential, and not DFT, 5 runs (54 atoms): 1 to 26 s each on one shared H100.", "search for a cluster's structures on the learned potential PET-MAD-S v1.6.0 (54 atoms): 190 s on 8 vCPUs (AMD EPYC).", "search for a cluster's structures on the learned potential PET-OMat-S v1.0.0 (54 atoms): 337 s on 8 vCPUs (AMD EPYC).", "r²SCAN+rVV10 points of a first look at a cluster, in the DFT code, 10 runs (54 atoms): 83 to 346 s each on 8 vCPUs (AMD EPYC, Intel Xeon).", "r²SCAN+rVV10 points of a first look at a cluster (first steps chosen on PET-MAD-S v1.6.0, corrected to them), in the DFT code, 4 runs (54 atoms): 170 to 216 s each on 8 vCPUs (AMD EPYC, Intel Xeon).", "r²SCAN+rVV10 points of a first look at a cluster (first steps chosen on PET-OMat-S v1.0.0, corrected to them), in the DFT code, 8 runs (54 atoms): 106 to 249 s each on 8 vCPUs (AMD EPYC, Intel Xeon).", "r²SCAN+rVV10 points that relax a cluster, in the DFT code, 3 runs (54 atoms): 115 to 132 s each on 8 vCPUs (AMD EPYC, Intel Xeon).", "r²SCAN+rVV10 points that relax a cluster (first steps chosen on PET-OMat-S v1.0.0, corrected to them), in the DFT code, 2 runs (54 atoms): 129 to 160 s each on 8 vCPUs (AMD EPYC).", "r²SCAN+rVV10 points that relax a cluster, with the search for lower states, in the DFT code, 2 runs (54 atoms): 533 to 595 s each on 16 vCPUs (AMD EPYC, Intel Xeon).", "r²SCAN+rVV10 points that relax a cluster, with the search for lower states (first steps chosen on PET-OMat-S v1.0.0, corrected to them), in the DFT code (54 atoms): 391 s on 16 vCPUs (AMD EPYC).", "PBEsol points that relax a cluster, with the search for lower states, in the DFT code (54 atoms): 298 s on 16 vCPUs (Intel Xeon).", "rev-vdW-DF2 points that relax a cluster, with the search for lower states, in the DFT code (54 atoms): 725 s on 16 vCPUs (Intel Xeon).", "HSE06+D3(BJ) single point of a cluster on its slab, with the search for lower states, in the DFT code, 2 runs (54 atoms): 101 to 108 s each on one H200.", "r²SCAN+rVV10 single points of a cluster lifted off its slab, with the search for lower states, in the DFT code, 2 runs (6 atoms): 414 to 492 s each on 8 vCPUs (AMD EPYC).", "PBEsol points that relax a cluster, with the search for lower states (first steps chosen on PET-OMat-S v1.0.0, corrected to them), in the DFT code (54 atoms): 208 s on 16 vCPUs (Intel Xeon).", "rev-vdW-DF2 points that relax a cluster, with the search for lower states (first steps chosen on PET-OMat-S v1.0.0, corrected to them), in the DFT code (54 atoms): 182 s on 16 vCPUs (AMD EPYC)."]}